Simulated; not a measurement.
{"reaction": "SiF2(CH3)2 + Al(CH3)3 → SiF(CH3)3 + Al(CH3)2F", "what": "Exchange of ligands in the gas: F on Si changes places with CH3 on the Al of Al(CH3)3.", "about": "One reaction of two uncharged molecules in the gas. The first is a precursor for atomic layer or chemical vapour deposition, a fragment of one or the product of its earlier exchanges, and the other a co-reactant, etchant, by-product or radical that it may meet. Such reactions run where doses overlap, and are only analogues of those on a surface. The reaction was listed by rule, so the same pair may react faster in another way, and its molecules may never have been made. Each is taken as a monomer, though some, such as BH3 and many of Al's, dimerise. Formulas show which atoms are joined, and no multiple bonds.", "method": {"program": "PySCF 2.15.1, in Gaussian basis sets with density fitting. Elements beyond Kr have scalar-relativistic core potentials, and lighter ones no relativity.", "search": "The learned potential OrbMol-v2 searched each molecule's shapes, conformers and spins. It sought the path from random guesses with the bonds half made, and by drawing the free molecules together, and followed each saddle down on both sides. Isomers of one complex are taken to interconvert freely.", "structures": "The lowest few forms of each molecule and the lowest path's saddles were relaxed in ωB97X-D3(BJ), in def2-TZVP with def2-SVP on C and H. So were that path's intermediates, and the reactants' complex and the deepest one where the potential binds them by over 34 kJ/mol, in one whole spin. That functional also gave the harmonic vibrations (by finite differences), the dipoles, the Mayer bond orders and the Hirshfeld charges, whose free atoms are spherical, spin-restricted Hartree–Fock ones.", "energies": "Single points on those structures in def2-TZVPD, with no counterpoise correction. ωB97M-V is the main method, and each molecule has the spin that is lowest in it. Open shells are unrestricted, and so is a singlet saddle, pair's complex or molecule with a partly filled d shell, where ωB97X-D3(BJ) finds that lower. Those states were tested for stability only in that functional, from which the others start. The d⁰ molecules of Cr, Ru and Os were tested too, unless a doubt says otherwise, but are taken as open shells only where all four functionals prefer that by 8 kJ/mol or more, since exact exchange favours it. Other singlet molecules are restricted and untested. r²SCAN has no exact exchange, and usually puts barriers too low. Spin–orbit coupling is left out, but for the levels of free O, OH and halogen atoms, which are from separate first-order PBE0 runs in our DFT code.", "CCSD(T)": "On restricted Hartree–Fock orbitals with a frozen core, in def2-TZVPP, plus MP2's change on going to def2-QZVPP. It isn't extrapolated to a complete basis. Transition metals' outer s and p shells, and the d shells of Ga to Br and In to I, are correlated in these valence bases with no counterpoise correction, which overbinds their saddles and complexes (by up to 26 kJ/mol, or 39%, in a few tests in MP2).", "thermal_terms": "Ideal gases at 1 bar, of rigid rotors with unscaled harmonic vibrations, each in one conformer. The entropy of modes under about 100 cm⁻¹ is damped by Grimme's formula. All the methods share these terms.", "rates": "Transition-state theory from the free reactants over each saddle, with Eckart's tunnelling. That is in series with their meeting, as hard spheres 5 Å across, and with the products' parting, by detailed balance with such a meeting (or for a single product, with its falling apart at kT/h). They're forward rates, in the limit of high pressure, with any complex in a steady state. An error of 10 kJ/mol changes one eightfold at 300 °C. The shared entropies' error can be tenfold too, and isn't in the spread."}, "known_errors": ["Against measurements on small molecules, ωB97M-V missed three of our five marks. Its reaction enthalpies are off by 7 kJ/mol on average (8%) in 27 cases with no transition metal, which passed, and by 20 (24%) in 14 with one, which missed. Its 16 rates of abstraction are off threefold on average, which passed. Its 12 other rates are off twentyfold, and their changes between like cases by 106%, which missed. The worst are its only two of transition metals: Ti(NMe2)4 with NH3 is ten million times too slow, for no known reason, and Fe(CO)4 with H2, which changes spin, 20,000 times too fast. Its 20 activation energies are off by 7 kJ/mol (42%), which missed. In that order CCSD(T), which lacks that Ti case, is off by 6%, 16%, elevenfold, eightfold and 21%. Four more cases have no calculated rate. Nearly all the rates are of silanes and germanes, and none is of Mo, W, Ru, Rh or Ir, nor of an exchange between centres, a silylation, an addition to an oxo or a transfer of O.", "In 47 random cases with a rate, most of them small, a separate search from other random starts gave one over ten times higher in 1 (2%), by 300,000 times, and over ten times lower in 2.", "DFT refines only the potential's lowest saddle for a stage, unless that fails. "], "molecules": {"SiF2(CH3)2": {"spin": "singlet", "reacting_bonds": ["Si–F 1.60 Å, order 1.10"], "charges_e": ["Si +0.52"], "dipole_D": 2.43, "symmetry_number": 2}, "Al(CH3)3": {"spin": "singlet", "reacting_bonds": ["Al–C 1.96 Å, order 1.05"], "dipole_D": 0.01, "symmetry_number": 6}, "SiF(CH3)3": {"spin": "singlet", "reacting_bonds": ["Si–C 1.86 Å, order 1.13"], "charges_e": ["Si +0.45"], "dipole_D": 1.9, "symmetry_number": 3}, "Al(CH3)2F": {"spin": "singlet", "reacting_bonds": ["Al–F 1.67 Å, order 1.06"], "charges_e": ["Al +0.65"], "dipole_D": 1.97, "symmetry_number": 2}}, "reaction_enthalpy_at_298_K_kJ_mol": {"ωB97M-V": -41.3, "PW6B95-D3(BJ)": -41.5, "PBE0-D3(BJ)": -42.5, "r²SCAN-D4": -41.1, "CCSD(T)": -41.9, "range": "1.4 kJ/mol, 3% of their mean size", "signs": "agree"}, "of_which_zero_point_kJ_mol": 3.1, "reaction_entropy_at_298_K_J_mol_K": 1.5, "ωB97M-V_reaction_free_energy_at_1_bar_kJ_mol": {"100 °C": -42.1, "200 °C": -42.7, "300 °C": -43.3, "400 °C": -43.9}, "paths": [{"whole_spin": "singlet", "tries": 128, "path": "The lowest found. A lower one may exist.", "stages": [{"saddle_between": "the reactants' complex and the products' complex, by descents on the potential, whose saddle is like this one", "imaginary_mode_cm-1": "227i", "enthalpy_over_the_free_reactants_at_298_K_kJ_mol": {"ωB97M-V": 52.1, "PW6B95-D3(BJ)": 50.4, "PBE0-D3(BJ)": 53.2, "r²SCAN-D4": 48.1, "CCSD(T)": 61.5, "range": "13.4 kJ/mol, 25% of their mean size", "signs": "agree"}, "of_which_zero_point_kJ_mol": 8.6, "entropy_at_298_K_J_mol_K": -188.7, "parting": ["Si–F 1.79 Å, order 0.62", "Al–C 2.04 Å, order 0.75"], "forming": ["Si–C 2.45 Å, order 0.41", "Al–F 1.84 Å, order 0.50"], "charge_on_the_first_reactants_atoms_e": 0.05, "structure_Å": "C 0.00 0.00 0.00; H -0.18 -0.09 1.08; H -0.98 0.14 -0.49; H 0.45 -0.94 -0.34; Si 1.11 1.46 -0.36; C 1.66 1.63 -2.11; H 2.30 2.51 -2.27; H 2.22 0.74 -2.43; H 0.77 1.73 -2.75; F 2.49 0.54 0.33; F 0.01 2.62 -0.06; Al 3.71 1.81 0.85; C 5.11 1.85 -0.51; H 5.67 0.91 -0.53; H 4.72 2.02 -1.53; H 5.84 2.65 -0.31; C 4.06 1.50 2.74; H 3.14 1.47 3.35; H 4.70 2.30 3.17; H 4.59 0.55 2.91; C 2.35 3.32 0.63; H 1.65 3.52 1.45; H 3.28 3.86 0.93; H 2.04 3.87 -0.26"}], "lowest_complexes_found": [{"what": "the products' complex", "enthalpy_over_the_free_reactants_at_298_K_kJ_mol": {"ωB97M-V": -109.8, "PW6B95-D3(BJ)": -109.6, "PBE0-D3(BJ)": -107.8, "r²SCAN-D4": -111.2, "range": "3.4 kJ/mol, 3% of their mean size", "signs": "agree"}, "entropy_at_298_K_J_mol_K": -158.2, "parting": ["Si–F 3.16 Å, order 0.03", "Al–C 3.89 Å, order 0.00"], "forming": ["Si–C 1.85 Å, order 1.19", "Al–F 1.70 Å, order 0.93"], "other_bonds_between_the_two": ["F–Al 1.97 Å, order 0.35"], "charge_on_the_first_reactants_atoms_e": -0.03}, {"what": "the reactants' complex", "enthalpy_over_the_free_reactants_at_298_K_kJ_mol": {"ωB97M-V": -41.8, "PW6B95-D3(BJ)": -41.9, "PBE0-D3(BJ)": -38.9, "r²SCAN-D4": -42.0, "range": "3.1 kJ/mol, 8% of their mean size", "signs": "agree"}, "entropy_at_298_K_J_mol_K": -157.3, "parting": ["Si–F 1.65 Å, order 0.89", "Al–C 1.97 Å, order 1.02"], "forming": ["Si–C 3.66 Å, order 0.00", "Al–F 2.09 Å, order 0.25"], "charge_on_the_first_reactants_atoms_e": 0.22}]}], "rates": {"°C": [100, 200, 300, 400], "log10_rate_constant_cm3_per_molecule_and_s": {"ωB97M-V": [-23.6, -21.8, -20.7, -19.8], "PW6B95-D3(BJ)": [-23.3, -21.7, -20.5, -19.7], "PBE0-D3(BJ)": [-23.7, -22.0, -20.8, -19.9], "r²SCAN-D4": [-23.0, -21.4, -20.3, -19.5], "CCSD(T)": [-24.9, -22.9, -21.5, -20.6], "range": [1.9, 1.5, 1.2, 1.1]}, "ωB97M-V_log10_chance_per_collision": [-14.1, -12.4, -11.3, -10.5], "ωB97M-V_limited_at_300_°C_by": "a saddle", "ωB97M-V_tunnelling_factor_at_the_highest_saddle": [1.0, 1.0, 1.0, 1.0]}, "run_times": ["search over shapes, conformers and spins, with the learned potential OrbMol-v2, 4 runs (10 to 14 atoms): 17 to 26 s each on 4 vCPUs (AMD EPYC, Intel Xeon).", "ωB97X-D3(BJ) relaxations and vibrations, and single points in four functionals, in PySCF, 2 runs (11 to 14 atoms): 146 to 220 s each on 8 vCPUs (AMD EPYC, Intel Xeon).", "ωB97X-D3(BJ) relaxations and vibrations, and single points in four functionals, in PySCF, 2 runs (10 to 13 atoms): 127 to 320 s each on 4 vCPUs (AMD EPYC).", "search for a reaction's path, with the learned potential OrbMol-v2, 2 runs (24 atoms): 485 to 891 s each on 16 vCPUs (AMD EPYC, Intel Xeon).", "ωB97X-D3(BJ) saddle search and vibrations, and single points in four functionals, in PySCF (24 atoms): 1,965 s on 8 vCPUs (AMD EPYC).", "ωB97X-D3(BJ) relaxation of a complex, its vibrations, and single points in four functionals, in PySCF, 2 runs (24 atoms): 1,806 to 2,108 s each on 8 vCPUs (AMD EPYC).", "CCSD(T) in a triple-zeta basis, and MP2 in that and a quadruple-zeta one, in PySCF (24 atoms): 12,776 s on 32 vCPUs (Intel Xeon).", "CCSD(T) in a triple-zeta basis, and MP2 in that and a quadruple-zeta one, in PySCF, 4 runs (10 to 14 atoms): 176 to 721 s each on 8 vCPUs (AMD EPYC)."]}